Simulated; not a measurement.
{"formula": "RbV4S8", "space_group": "C2/m", "property": "magnetic ground state among collinear orders", "method": {"name": "r²SCAN", "program": "dft", "known_error": "On metals of V to Ni other than oxides and halides in our tests, it told rightly whether a magnet has a net moment or is an antiferromagnet in 82 of 96, made strong magnets' net moments 14% too large on average, and gave moments to 13 of 22 that have no magnetic order. Its competing phases and elements may have used any of our builds. Put on one zero, their energies agreed within 0.13 meV per atom in nine of ten, but about one magnetic run in fifty ended in another state."}, "notes": ["The moments are spins alone, and a site's is that within a sphere whose radius is about 0.4 of its atom's shortest bond.", "A label such as V1 counts that element's sites, in the structure's order.", "The polarisation is averaged over about 0.1 eV.", "In our tests r²SCAN made most magnetic metals' net moments too large, a few by over half. A weak moment can be several times too large, and even a large one may not be real."], "caution": "Some of these results are doubtful; see the notes after them.", "values": {"magnetic_order": "ferromagnetic", "kind_of_order_is_decided_in_this_method": false, "net_moment_μB_per_formula_unit": 5.0, "magnetisation_T": 0.18, "site_moments_μB": {"V1": 1.31, "V2": 1.13, "S1": -0.08, "S2": -0.1, "S3": -0.1}, "spin_polarisation_at_fermi_level_percent": 81, "whole_band_gap_of_the_insulating_spin_eV": 0.63, "list_of_orders": [{"order": "parallel spins", "energy_meV_per_magnetic_atom": 0}, {"order": "spins opposed in none of the V1–V1 pairs at 3.04 Å, none of the V2–V2 pairs at 3.35 Å and all at 8.15 Å", "energy_meV_per_magnetic_atom": 0.0}, {"order": "spins opposed in none of the V1–V1 pairs at 3.04 Å, half of the V2–V2 pairs at 3.35 Å and none at 8.15 Å", "energy_meV_per_magnetic_atom": 36}, {"order": "spins opposed in all of the V1–V1 pairs at 3.04 Å, none of the V2–V2 pairs at 3.35 Å and none at 8.15 Å (0.5 to 1.4 μB on V)", "energy_meV_per_magnetic_atom": 143}]}, "structure": {"cell": {"a": 11.586, "b": 6.651, "c": 9.882, "beta": 122.94}, "sites": [["Rb", "2a", 0, 0, 0], ["V", "4h", 0, 0.2714, 0.5], ["V", "4i", 0.2617, 0, 0.4886], ["S", "4i", 0.0161, 0, 0.3469], ["S", "4i", 0.4997, 0, 0.3198], ["S", "8j", 0.2437, 0.244, 0.6688]], "relaxed_in": "r²SCAN", "starting_structure": "a guess, made by putting other elements into another crystal's structure, and relaxing or resizing it with learned potentials"}, "ground_state": {"method": "r²SCAN", "program": "dft", "energy_above_hull_meV_per_atom": 0}, "notes_on_the_results": {"notes": ["By their coarse meshes of k-points, the list's energies can be several meV off.", "The magnetic order is undecided, since the lowest states are too close to rank with confidence. One of them has opposed spins and no net moment, and the values are for another.", "This is the lowest state found from 21 collinear starts. The list's distances and energies, per V, are from rougher runs with fewer k-points, on the structure relaxed from parallel spins. With the full k-points, and relaxed only where that promised a gain, the best other state lies within 0.1 meV per V of it. The list leaves out further states, from +36 up.", "It is a half-metal, with its gap in the minority spin. The polarisation's average reaches an edge of that gap, so the polarisation isn't a half-metal's 100% in the other spin, and the crystal may only be near one.", "The ground state's bands, in r²SCAN, touch or overlap only slightly, and that functional can close a real gap."]}}